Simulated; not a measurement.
{"property": "how strain changes a point defect's energies", "host": "crystalline InGaZnO4 with Ga and Zn ordered", "formula": "InGaZnO4", "defect": "Zn on a site of Ga paired with a vacancy of O", "symbol": "Zn_Ga–v_O", "method": "Plane-wave PAW DFT, in a supercell of 168 sites with one k-point away from Γ, Gaussian smearing of 0.01 eV and no symmetry, at 0 K and without vibrations, dispersion or spin–orbit coupling. Each charge starts from its own lowest site, structure and spin, which a search of many sites, rebonded shapes and random moves had found in r²SCAN and HSE06, without strain and with an older build. HSE06 relaxed the atoms to 0.005 eV/Å without strain, and to 0.01 at each strain of the series. DD-r²SCAN and r²SCAN each moved the atoms again, without strain. Each method has its own lattice and elastic constants, and its cutoff's middle is 510 eV in HSE06, 570 eV in DD-r²SCAN and 570 eV in r²SCAN. DD-r²SCAN is a dielectric-dependent global hybrid on r²SCAN, whose 24.7% of exact exchange is the inverse of r²SCAN's optical permittivity. Each relaxed cell was searched for lower electronic states. A strained one starts from the unstrained structure and magnetic order, so another form may come lower under strain. Dipoles come from the stress less the perfect supercell's, averaged over the defect's own symmetry. Charged formation energies have Kumagai and Oba's correction, with r²SCAN's static permittivity and its slope in the strain. Their dipoles take the band edge's own slope, in place of the program's estimated offset.", "known_error": "Against measurements, and as a share of their mean size, HSE06 missed the volumes of 12 dopants in Si, Ge, GaAs and diamond by 20% on average, the pressure shifts of 16 levels in Si, Ge, GaAs and InP by 19%, and the traceless dipoles of 6 defects in Si and diamond by 26%, with every clear sign right. Most of those levels' shifts are largely the band's own. No other host was checked, and so no oxide or nitride.", "definitions": "Strain and stress are positive in tension. The conventional cell's a lies along x and its b in the plane of x and y, and tensors are listed as xx, yy, zz, yz, xz and xy. The elastic dipole is minus the formation energy's slope in the strain, with the atoms' chemical potentials fixed. The relaxation volume is that energy's slope in the pressure, where 1 Å³ is 6.24 meV/GPa. It's the crystal's change of volume at a fixed number of sites. An atom's listed neighbours are only its nearest, and may leave out bonds that are over about a tenth longer. So these volumes and the series leave out the new site that a vacancy's atom may take elsewhere, which its formation volume and enthalpy would include. A charged defect's values depend on where its electrons go, and have the Fermi level tied to the valence band's top unless they name the conduction band. Where a strain splits either edge, dipoles and slopes take its mean, while the series takes the highest valence state and the lowest conduction one. Under biaxial strain the crystal is a film on the named plane with a free face, and under uniaxial stress a bar along the named direction with free sides, both by linear elasticity. The values hold only for the printed form and its copies under the host's symmetry. Any form on an unlike site or along an unlike bond wasn't strained, though it can lie close in energy and have slopes of the other sign.", "notes": [], "host_crystal": {"space_group": "P2/m", "a_b_c_Å": {"HSE06": [5.751, 3.292, 8.862], "DD-r²SCAN": [5.718, 3.272, 8.774], "r²SCAN": [5.758, 3.296, 8.828]}, "β_in_HSE06_degrees": 103.1, "volume_per_atom_Å3": {"HSE06": 11.67, "DD-r²SCAN": 11.42, "r²SCAN": 11.65}, "bulk_modulus_GPa": {"HSE06": 171, "DD-r²SCAN": 189, "r²SCAN": 176}, "elastic_constants_in_HSE06_GPa": {"C11": 278, "C12": 146, "C13": 133, "C15": 8, "C22": 283, "C23": 132, "C25": -10, "C33": 206, "C35": 2, "C44": 73, "C46": -11, "C55": 71, "C66": 66}, "band_gap_eV": {"HSE06": 3.03, "DD-r²SCAN": 4.2, "r²SCAN": 1.79}, "gap_under_pressure_meV_per_GPa": {"HSE06": 23.1, "DD-r²SCAN": 23.0, "r²SCAN": 19.7}, "dipole_to_add_per_unit_charge_for_the_conduction_band_in_HSE06_eV": [6.1, 8.3, 1.0, 0.0, 0.0, 0.0]}, "states": [{"charge": 1, "net_spin_μB": 0, "structure_in_HSE06": {"point_group_within_0.1_Å": "m", "in_words": "One Zn has 3 O at 1.95 Å and 1 O at 2.10 Å, and lies 0.31 Å from a site of Ga, which in the perfect crystal has 5 neighbours at a mean 1.95 Å. A site of O, which in the perfect crystal has 4 neighbours at a mean 2.00 Å, is empty, with 3 Zn at 2.18 to 2.24 Å and 1 Ga at 2.35 Å from its middle.", "nearest_atoms_Å": ["Zn 1.08 -0.01 0.17", "O 0.75 0.00 2.09", "O 1.78 1.78 -0.14", "O 1.80 -1.79 -0.14", "O 0.62 -0.01 -1.88", "Zn -2.22 1.90 0.19", "Zn -2.21 -1.88 0.20", "Ga -1.09 0.00 -2.53"]}, "Bader_charges_and_volumes_in_HSE06": "Zn +1.31 e and 12.0 Å³; the perfect host's Ga +1.99 e and 8.0 Å³; the perfect host's In +1.98 e and 11.6 Å³; the perfect host's O -1.33 e and 13.1 Å³; the perfect host's Zn +1.35 e and 9.8 Å³", "elastic_dipole_eV": {"HSE06": [7.9, 4.6, 3.6, 0.0, 1.2, 0.0], "DD-r²SCAN": [8.0, 4.6, 3.8, 0.0, 1.2, 0.0], "r²SCAN": [7.4, 4.4, 3.8, 0.0, 0.8, 0.0]}, "relaxation_volume_Å3": {"HSE06": 4.5, "DD-r²SCAN": 4.3, "r²SCAN": 4.5}, "relaxation_volume_with_the_Fermi_level_at_the_conduction_band_Å3": {"HSE06": 8.2, "DD-r²SCAN": 8.0, "r²SCAN": 7.7}, "slopes_of_the_formation_energy": {"meV_per_%_of_biaxial_strain": {"(0 0 1)": {"HSE06": -80, "DD-r²SCAN": -80, "r²SCAN": -73}}, "meV_per_%_of_strain_under_uniaxial_stress": {"[1 0 0]": {"HSE06": -46, "DD-r²SCAN": -47, "r²SCAN": -43}}}}, {"charge": -1, "net_spin_μB": 0, "structure_in_HSE06": {"point_group_within_0.1_Å": "m", "in_words": "One Zn has 3 O at 2.05 Å and 1 O at 2.25 Å, and lies 0.19 Å from a site of Ga, which in the perfect crystal has 5 neighbours at a mean 1.95 Å. A site of O, which in the perfect crystal has 4 neighbours at a mean 2.00 Å, is empty, with 3 Zn at 1.65 to 1.68 Å and 1 Ga at 2.41 Å from its middle. The host's other largest moves are Zn by 0.33 Å and Zn by 0.32 Å.", "nearest_atoms_Å": ["Zn 0.83 0.00 0.16", "Zn -1.69 1.35 0.21", "Zn -1.69 -1.36 0.21", "O 1.02 0.00 2.20", "O 1.95 1.69 -0.12", "O 1.94 -1.69 -0.13", "O 0.90 0.00 -2.08", "Ga -0.85 0.00 -2.58"]}, "Bader_charges_and_volumes_in_HSE06": "Zn +1.07 e and 12.0 Å³", "elastic_dipole_eV": {"HSE06": [-4.2, -3.3, -2.5, 0.0, 1.2, 0.0], "DD-r²SCAN": [-5.5, -4.4, -2.8, 0.0, 1.3, 0.0], "r²SCAN": [-6.0, -5.2, -4.0, 0.0, 1.5, 0.0]}, "relaxation_volume_Å3": {"HSE06": -2.9, "DD-r²SCAN": -3.3, "r²SCAN": -4.4}, "relaxation_volume_with_the_Fermi_level_at_the_conduction_band_Å3": {"HSE06": -6.6, "DD-r²SCAN": -7.0, "r²SCAN": -7.6}, "slopes_of_the_formation_energy": {"meV_per_%_of_biaxial_strain": {"(0 0 1)": {"HSE06": 42, "DD-r²SCAN": 63, "r²SCAN": 62}}, "meV_per_%_of_strain_under_uniaxial_stress": {"[1 0 0]": {"HSE06": 23, "DD-r²SCAN": 30, "r²SCAN": 28}}}}], "levels": [{"transition": "(+1/-1)", "notes": ["In r²SCAN it lies outside the gap."], "above_the_valence_band_eV": {"HSE06": 2.96, "DD-r²SCAN": 3.53, "r²SCAN": 1.97}, "growth_of_its_distance_from_the_valence_band_meV_per_GPa": {"HSE06": -23, "DD-r²SCAN": -24, "r²SCAN": -28}, "growth_of_its_distance_from_the_conduction_band_meV_per_GPa": {"HSE06": 46, "DD-r²SCAN": 47, "r²SCAN": 48}}], "agreement_of_the_methods": "Each of the defect's volumes and slopes has 3 methods. Of the 10 that aren't close to zero, they agree on every sign, and their range is a median 11% of the largest size. They agree on the order of the charges' volumes.", "series_in_HSE06": {"hydrostatic_pressure": {"volume_change_%": [-1.5, 0.0, 1.5], "pressure_GPa": [2.68, 0.0, -2.45], "band_gap_eV": [3.092, 3.032, 2.974], "charge_+1": {"change_in_formation_energy_meV": [69, 0, -75], "the_same_at_the_conduction_band_meV": [128, 0, -133], "mean_distance_from_Zn_to_its_4_nearest_O_Å": [1.973, 1.986, 1.998], "mean_distance_from_an_empty_site_of_O_to_its_neighbours_Å": [2.226, 2.253, 2.279]}, "charge_-1": {"change_in_formation_energy_meV": [-55, 0, 39], "mean_distance_from_Zn_to_its_4_nearest_O_Å": [2.086, 2.099, 2.111], "mean_distance_from_an_empty_site_of_O_to_its_neighbours_Å": [1.827, 1.851, 1.877]}, "(+1/-1)_above_the_valence_band_eV": [2.897, 2.959, 3.016], "notes": ["At +1.5%, (+1/-1) lies in the conduction band, so the charge -1 isn't stable in the gap there, though the supercell holds it."]}, "biaxial_strain_on_(0 0 1)": {"strain_%": [-2.0, -1.0, 0.0, 1.0, 2.0], "stress_GPa": [-5.47, -2.64, 0.0, 2.47, 4.77], "volume_change_per_unit_strain": 0.71, "band_gap_eV": [3.303, 3.166, 3.032, 2.904, 2.783], "rise_of_the_valence_top_beyond_its_mean_slope_meV": [0, 0, 0, -1, -5], "charge_+1": {"change_in_formation_energy_meV": [164, 84, 0, -83, -166], "the_same_at_the_conduction_band_meV": [435, 217, 0, -212, -415], "mean_distance_from_Zn_to_its_4_nearest_O_Å": [1.99, 1.987, 1.986, 1.985, 1.985], "mean_distance_from_an_empty_site_of_O_to_its_neighbours_Å": [2.245, 2.248, 2.253, 2.257, 2.262]}, "charge_-1": {"change_in_formation_energy_meV": [-122, -50, 0, 28, 34], "mean_distance_from_Zn_to_its_4_nearest_O_Å": [2.117, 2.109, 2.099, 2.087, 2.074], "mean_distance_from_an_empty_site_of_O_to_its_neighbours_Å": [1.842, 1.846, 1.851, 1.859, 1.872]}, "(+1/-1)_above_the_valence_band_eV": [2.816, 2.892, 2.959, 3.014, 3.059], "notes": ["At +1% and +2%, (+1/-1) lies in the conduction band, so the charge -1 isn't stable in the gap there, though the supercell holds it."]}, "uniaxial_stress_along_[1 0 0]": {"strain_%": [-1.0, 0.0, 1.0], "stress_GPa": [-1.73, 0.0, 1.7], "volume_change_per_unit_strain": 0.24, "band_gap_eV": [3.063, 3.032, 3.002], "charge_+1": {"change_in_formation_energy_meV": [46, 0, -50], "the_same_at_the_conduction_band_meV": [77, 0, -80], "mean_distance_from_Zn_to_its_4_nearest_O_Å": [1.987, 1.986, 1.984], "mean_distance_from_an_empty_site_of_O_to_its_neighbours_Å": [2.249, 2.253, 2.255]}, "charge_-1": {"change_in_formation_energy_meV": [-24, 0, 18], "mean_distance_from_Zn_to_its_4_nearest_O_Å": [2.105, 2.099, 2.091], "mean_distance_from_an_empty_site_of_O_to_its_neighbours_Å": [1.848, 1.851, 1.855]}, "(+1/-1)_above_the_valence_band_eV": [2.924, 2.959, 2.993]}}, "run_times": ["HSE06 relaxation and search for lower states of the perfect supercell, in the DFT code (168 atoms): 39 s on one H100.", "HSE06 relaxation and search for lower states, in the DFT code, 2 runs (167 atoms): 29 to 38 s each on one H200.", "HSE06 relaxations and searches for lower states under strain of the perfect supercell, in the DFT code, 3 runs (168 atoms): 62 to 110 s each on one H200.", "HSE06 relaxations and searches for lower states under strain, in the DFT code, 2 runs (167 atoms): 188 to 202 s each on one H200.", "DD-r²SCAN relaxation and search for lower states of the perfect supercell, in the DFT code (168 atoms): 48 s on one H200.", "DD-r²SCAN relaxation and search for lower states, in the DFT code, 2 runs (167 atoms): 41 to 57 s each on one H200.", "r²SCAN relaxation and search for lower states of the perfect supercell, in the DFT code (168 atoms): 88 s on 16 vCPUs (AMD EPYC).", "r²SCAN relaxation and search for lower states, in the DFT code, 2 runs (167 atoms): 180 to 217 s each on 16 vCPUs (Intel Xeon)."]}